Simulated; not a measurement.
{"material": "Pca2₁ Bi₂MoO₆(120) on Cm ScAl₃N₄(010) [wurtzite (11-20)]", "family": "junctions of semiconductors and insulators", "design": {"substrate": "ScAl3N4", "film": "Bi2MoO6", "fit": 1}, "method": "One abrupt interface between two stoichiometric slabs in vacuum, at 0 K, with the film strained to the substrate. Indices are on the axes of each space group's standard setting. Each crystal was relaxed beforehand in r²SCAN+rVV10 in VASP. The learned potential PET-MAD ranked its faces and endings, and with D3 chose the arrangement, and but for magnetic metals and some other magnets set the film's thinning and inner displacements and each slab's far face, which DFT holds as they are. r²SCAN+rVV10 in our DFT code (PAW, 480 eV, dipole correction) relaxed up to 6 Å on each side of the interface, and the same atoms of each slab alone, for up to three pairs of endings. The values are those of the pair with the highest work of separation less the cost of its two cuts, which is the potential's less what the bare slabs gain in DFT. Band edges are those of the unstrained bulk crystals in HSE06, plus any spin–orbit shift from r²SCAN in VASP, lined up by the atoms' potentials in each slab's middle, and followed to the interface along any field there.", "check_against_measurements": {"summary": "The valence offsets were compared with published measurements on 103 pairs, whatever face was measured, and the conduction offsets on 40, many of them derived from measured gaps. They were 0.91 and 0.93 eV off (root mean square). Half of the valence offsets were within 0.38 eV, but 19 missed by over 1 eV, and the worst by 3.9 eV. Sorted afterwards, those with a face that is said to be made neutral by a partly filled plane, or with a warning of a field, did no better than predicting no change, and those with a gap of over 6 eV were about 1.2 eV off. The work and the dipole are unchecked. About a fifth of the library was added after this comparison: most of its magnets, ordered alloys and semimetals, every crystal of over 24 atoms, and those with Pr, Nd or a noble gas.", "properties": {"valence offset": {"bar": "missed, with a mean error in a change of 0.92 eV, against a bar of 0.35 and 1.76 for predicting no change", "least_change_taken_as_resolved": "0.95 eV"}, "conduction offset": {"bar": "missed, with a mean error in a change of 0.70 eV, against a bar of 0.35 and 1.42 for predicting no change", "least_change_taken_as_resolved": "0.95 eV"}}}, "known_limit": "Our DFT code often warns that a k-mesh, which is shifted off Γ, lacks the crystal's symmetry. For 107 bulk crystals with that warning, the HSE06 gaps were within 0.1 eV of VASP's. Its effect on the slabs is untested.", "warnings": ["ScAl₃N₄ is a small ordered cell, which stands for a crystal whose mixed atoms are usually disordered. Its gap and band edges may differ from a random one's by a few tenths of an eV.", "Only those faces of Bi₂MoO₆ that have small cells were tried, so it may have one of lower energy.", "Nothing tests how far the two crystals would react in time, or whether this interface could be grown. Other faces, endings or oxygen contents can give very different values."], "caution": "Some of these results are doubtful; see the notes after them.", "substrate": {"formula": "ScAl3N4", "space_group": "Cm", "lattice_lengths_A": [11.554, 3.202, 5.592], "face": "(010)", "cells_in_the_ending": 1, "outer_planes_before_relaxing": "ScAl₃N₄, ScAl₃N₄ at 1.6 Å", "on_the_relaxed_bare_face": "each element's outermost atom lies at a depth of 0.0 Å for Sc, 0.1 Å for N and 0.4 Å for Al", "hse06_gap_eV": 5.04, "r2scan_rvv10_gap_without_spin_orbit_coupling_eV": 4.23, "spin_orbit_coupling_included": false, "bare_ionisation_energy_eV": 6.02, "bare_electron_affinity_eV": 0.98}, "film": {"formula": "Bi2MoO6", "space_group": "Pca2_1", "lattice_lengths_A": [5.474, 16.184, 5.473], "face": "(120)", "cells_in_the_ending": 1, "outer_planes_before_relaxing": "O₂, Mo at 1.0 Å, Bi₂O at 1.7 Å, O₇ at 2.1 Å (the cut goes through a plane of O₉, and leaves it partly filled, with O₂)", "on_the_relaxed_bare_face": "each element's outermost atom lies at a depth of 0.0 Å for O, 1.2 Å for Mo and 2.2 Å for Bi", "note": "The lattice lengths are the unstrained crystal's, and the bare levels the strained film's.", "hse06_gap_eV": 3.05, "r2scan_rvv10_gap_without_spin_orbit_coupling_eV": 2.25, "spin_orbit_coupling_included": true, "bare_ionisation_energy_eV": 7.61, "bare_electron_affinity_eV": 4.56}, "fit": "1 cell of Bi₂MoO₆(120) on 2 of ScAl₃N₄(010), with [001] along [001], in 113.1 Å² and 336 atoms; the film is strained by +3.5% and +2.2% in the plane and −0.7% along its normal", "values": {"valence_offset_eV": -1.44, "conduction_offset_eV": -3.44, "work_of_separation_J_per_m2": 1.64, "shortest_distance_across_A": 1.79, "interface_dipole_eV": 0.14, "alignment": "staggered (type II), with the lower conduction edge in Bi₂MoO₆ and the higher valence edge in ScAl₃N₄"}, "standard_errors": {}, "definitions": {"valence_offset_eV": "The film's valence edge less the substrate's.", "conduction_offset_eV": "The film's conduction edge less the substrate's.", "work_of_separation_J_per_m2": "The energy to part the interface into two relaxed slabs, with the film still strained.", "shortest_distance_across_A": "The shortest distance between an atom of the substrate and one of the film.", "interface_dipole_eV": "How far joining raises the film's levels against the substrate's, from where a common vacuum level puts them."}, "search": ["the learned potential PET-MAD, with D3's dispersion, relaxed 64 placings of 2 pairs of endings, and has a work of separation of 1.75 J/m² for this one", "ScAl₃N₄ ends, before relaxing and in one cell of its face, in ScAl₃N₄, ScAl₃N₄ at 1.6 Å", "Bi₂MoO₆ ends, before relaxing and in one cell of its face, in O₂, Mo at 1.0 Å, Bi₂O at 1.7 Å, O₇ at 2.1 Å (the cut goes through a plane of O₉, and leaves it partly filled, with O₂)", "ScAl₃N₄'s indices are on its ordered cell's axes, and its (010) is the (11-20) face of its parent wurtzite"], "other_endings": ["in the same DFT with Bi₂MoO₆ ending in O₂, Bi at 0.4 Å, Mo at 1.0 Å, BiO at 1.7 Å (the cut goes through a plane of O₉, and leaves it partly filled, with O₂), which ranks 0.24 J/m² behind: valence offset −0.89 eV, conduction offset −2.88 eV, dipole +0.28 eV and work of separation 1.39 J/m², with a bare ionisation energy of 7.19 eV for Bi₂MoO₆ and O–Al nearest across (its joined cell's furthest atom, of O, moved 0.84 Å)"], "bonding": "shortest distance across 1.79 Å (O–Al, the film's atom first); contacts within 1.17 times their covalent radii and 0.7 Å of both atoms' shortest: O–Al 4.4 per nm² at 1.79–1.87 Å, Mo–N 0.9 per nm² at 1.96 Å, O–Sc 3.5 per nm² at 2.11–2.66 Å, Bi–N 1.8 per nm² at 2.13–2.21 Å", "structure": {"cell_A": [[5.592, 0.0, 0.0], [0.001, 20.222, 0.0], [0.0, 0.0, 51.2]], "symbols": "Sc Al Al Al N N N N Sc Al Al Al N N N N Sc Al Al Al N N N N Sc Al Al Al N N N N Sc Al Al Al N N N N Sc Al Al Al N N N N Sc Al Al Al N N N N Sc Al Al Al N N N N Sc Al Al Al N N N N Sc Al Al Al N N N N Sc Al Al Al N N N N Sc Al Al Al N N N N Sc Al Al Al N N N N Sc Al Al Al N N N N Sc Al Al Al N N N N Sc Al Al Al N N N N Sc Al Al Al N N N N Sc Al Al Al N N N N Sc Al Al Al N N N N Sc Al Al Al N N N N Sc Al Al Al N N N N Sc Al Al Al N N N N Sc Al Al Al N N N N Sc Al Al Al N N N N O O Mo Bi Bi O O O O O O O O Bi Bi O O Mo Mo O Bi O Bi O O O O O O O O O O Bi Bi Mo Mo Bi Bi O O O O O O O O O O Bi Bi O O Mo Mo O Bi O Bi O O O O O O O O O O Bi Bi Mo Mo Bi Bi O O O O O O O O O O Bi Bi O O Mo Mo O Bi O Bi O O O O O O O O O O Bi Bi Mo Mo Bi Bi O O O O O O O O O O Bi Bi O O Mo Mo O Bi O Bi O O O O O O O O Bi Bi Mo O O", "substrate_atoms": 192, "positions_from_the_learned_potential_A": [[2.72, 4.99, 6.51], [4.48, 2.71, 7.09], [3.01, 0.13, 6.97], [4.41, 7.66, 7.0], [4.64, 4.47, 6.8], [2.86, 1.93, 6.88], [4.55, 9.41, 6.6], [2.78, 6.93, 6.88], [0.03, 10.06, 8.19], [1.87, 7.6, 8.33], [5.57, 5.1, 8.29], [1.83, 2.55, 8.34], [2.0, 9.51, 8.33], [0.0, 7.06, 8.34], [1.73, 4.41, 8.21], [0.01, 2.03, 8.39], [2.77, 5.04, 9.87], [4.69, 2.62, 9.98], [2.84, 0.04, 9.94], [4.64, 7.6, 9.96], [4.78, 4.52, 9.93], [2.82, 2.01, 9.94], [4.58, 9.48, 9.87], [2.78, 7.12, 9.96], [0.0, 10.11, 11.52], [1.91, 7.68, 11.52], [0.04, 5.11, 11.52], [1.86, 2.54, 11.52], [2.0, 9.58, 11.52], [0.04, 7.07, 11.52], [1.76, 4.41, 11.52], [0.0, 2.08, 11.52], [2.8, 5.05, 13.12], [4.7, 2.63, 13.12], [2.83, 0.05, 13.12], [4.66, 7.6, 13.12], [4.79, 4.53, 13.12], [2.84, 2.01, 13.12], [4.55, 9.47, 13.12], [2.8, 7.13, 13.12], [0.0, 10.11, 14.72], [1.91, 7.68, 14.72], [0.04, 5.11, 14.72], [1.86, 2.54, 14.72], [2.0, 9.58, 14.72], [0.04, 7.07, 14.72], [1.76, 4.41, 14.72], [0.0, 2.08, 14.72], [2.8, 5.05, 16.32], [4.7, 2.63, 16.32], [2.83, 0.05, 16.32], [4.66, 7.6, 16.32], [4.79, 4.53, 16.32], [2.84, 2.01, 16.32], [4.55, 9.47, 16.32], [2.8, 7.13, 16.32], [0.0, 10.11, 17.92], [1.91, 7.68, 17.92], [0.04, 5.11, 17.92], [1.86, 2.54, 17.92], [2.0, 9.58, 17.92], [0.04, 7.07, 17.92], [1.76, 4.41, 17.92], [0.0, 2.08, 17.92], [2.79, 5.03, 19.57], [4.69, 2.61, 19.5], [2.84, 0.05, 19.54], [4.64, 7.59, 19.52], [4.79, 4.52, 19.52], [2.83, 2.01, 19.5], [4.56, 9.46, 19.54], [2.79, 7.11, 19.49], [5.55, 10.05, 21.2], [1.88, 7.62, 21.08], [0.02, 5.08, 21.15], [1.83, 2.51, 21.06], [1.96, 9.54, 21.1], [0.01, 7.05, 21.09], [1.77, 4.38, 21.21], [5.58, 2.04, 21.05], [2.79, 4.99, 22.89], [4.65, 2.55, 22.65], [2.86, 20.21, 22.8], [4.62, 7.54, 22.74], [4.77, 4.44, 22.73], [2.82, 1.94, 22.66], [4.48, 9.42, 22.85], [2.77, 7.05, 22.64], [5.41, 10.18, 24.5], [1.7, 7.55, 24.09], [0.07, 5.05, 24.32], [1.61, 2.59, 23.92], [1.76, 9.45, 24.21], [0.02, 6.89, 24.15], [1.76, 4.28, 24.53], [0.02, 1.84, 24.02], [2.72, 15.1, 6.51], [4.48, 12.82, 7.09], [3.01, 10.24, 6.97], [4.41, 17.77, 7.0], [4.64, 14.58, 6.8], [2.86, 12.04, 6.88], [4.55, 19.52, 6.6], [2.78, 17.04, 6.88], [0.03, 20.17, 8.19], [1.87, 17.71, 8.33], [5.57, 15.21, 8.29], [1.83, 12.66, 8.34], [2.01, 19.63, 8.33], [0.0, 17.17, 8.34], [1.73, 14.52, 8.21], [0.01, 12.14, 8.39], [2.77, 15.15, 9.87], [4.69, 12.73, 9.98], [2.84, 10.15, 9.94], [4.64, 17.71, 9.96], [4.78, 14.63, 9.93], [2.82, 12.12, 9.94], [4.58, 19.59, 9.87], [2.78, 17.23, 9.96], [0.0, 20.22, 11.52], [1.91, 17.79, 11.52], [0.04, 15.22, 11.52], [1.86, 12.66, 11.52], [2.0, 19.69, 11.52], [0.04, 17.18, 11.52], [1.76, 14.53, 11.52], [0.0, 12.19, 11.52], [2.8, 15.17, 13.12], [4.7, 12.74, 13.12], [2.83, 10.16, 13.12], [4.66, 17.71, 13.12], [4.79, 14.64, 13.12], [2.84, 12.12, 13.12], [4.55, 19.58, 13.12], [2.8, 17.25, 13.12], [0.0, 20.22, 14.72], [1.91, 17.79, 14.72], [0.04, 15.22, 14.72], [1.86, 12.66, 14.72], [2.0, 19.69, 14.72], [0.04, 17.18, 14.72], [1.76, 14.53, 14.72], [0.0, 12.19, 14.72], [2.8, 15.17, 16.32], [4.7, 12.74, 16.32], [2.83, 10.16, 16.32], [4.66, 17.71, 16.32], [4.79, 14.64, 16.32], [2.84, 12.12, 16.32], [4.55, 19.58, 16.32], [2.8, 17.25, 16.32], [0.0, 20.22, 17.92], [1.91, 17.79, 17.92], [0.04, 15.22, 17.92], [1.86, 12.66, 17.92], [2.0, 19.69, 17.92], [0.04, 17.18, 17.92], [1.76, 14.53, 17.92], [0.0, 12.19, 17.92], [2.8, 15.15, 19.55], [4.7, 12.72, 19.51], [2.83, 10.15, 19.53], [4.66, 17.74, 19.49], [4.79, 14.62, 19.51], [2.83, 12.11, 19.52], [4.58, 19.61, 19.58], [2.82, 17.23, 19.45], [5.59, 20.2, 21.28], [1.91, 17.79, 21.0], [0.04, 15.23, 21.11], [1.84, 12.63, 21.11], [2.0, 19.7, 21.14], [0.06, 17.19, 21.0], [1.77, 14.51, 21.2], [0.01, 12.12, 21.06], [2.8, 15.18, 22.8], [4.7, 12.67, 22.66], [2.77, 10.09, 22.7], [4.7, 17.69, 22.66], [4.75, 14.55, 22.63], [2.85, 12.04, 22.69], [4.6, 19.55, 22.98], [2.89, 17.21, 22.46], [5.54, 0.04, 24.79], [1.82, 17.71, 23.93], [0.07, 15.15, 24.16], [1.87, 12.52, 24.22], [1.95, 19.54, 24.35], [0.23, 16.91, 23.87], [1.82, 14.43, 24.58], [0.09, 12.11, 24.12], [2.27, 19.28, 44.22], [0.15, 17.5, 44.69], [0.86, 18.54, 43.54], [3.29, 4.06, 42.66], [0.49, 14.41, 42.52], [5.44, 19.93, 42.91], [5.26, 5.97, 42.79], [2.5, 15.3, 42.74], [4.31, 17.41, 42.17], [4.62, 2.47, 42.51], [1.56, 12.59, 42.34], [4.55, 12.54, 42.26], [1.98, 2.48, 42.24], [3.47, 0.55, 42.33], [0.24, 10.88, 42.07], [1.47, 17.61, 42.07], [1.9, 7.28, 41.78], [3.11, 16.44, 41.44], [0.5, 6.36, 41.31], [4.16, 15.1, 40.65], [3.2, 12.65, 40.6], [3.88, 4.92, 40.72], [0.54, 2.32, 40.63], [4.44, 0.46, 40.35], [1.49, 10.65, 40.32], [4.33, 10.59, 40.35], [1.65, 0.4, 40.26], [1.15, 4.87, 40.52], [5.21, 7.47, 40.15], [1.25, 14.96, 40.46], [2.66, 17.38, 39.92], [5.27, 12.98, 39.54], [2.59, 2.92, 39.54], [3.1, 8.79, 39.75], [0.44, 18.86, 39.81], [3.0, 4.65, 39.14], [0.09, 14.77, 39.05], [3.21, 0.77, 38.56], [0.35, 10.99, 38.49], [5.33, 16.47, 38.58], [2.41, 6.34, 38.65], [5.37, 1.97, 38.19], [4.36, 4.43, 38.06], [2.48, 12.04, 38.16], [3.85, 14.44, 38.01], [4.39, 19.18, 38.07], [1.51, 9.06, 38.07], [4.32, 8.99, 37.94], [1.61, 19.08, 37.94], [3.2, 17.38, 37.71], [0.32, 7.26, 37.7], [1.07, 14.26, 37.66], [1.57, 4.01, 37.53], [3.02, 13.32, 36.92], [0.22, 3.13, 36.81], [4.37, 12.44, 36.21], [3.13, 9.21, 36.04], [3.86, 2.18, 36.08], [0.4, 19.31, 36.03], [4.41, 17.59, 35.79], [1.52, 7.46, 35.8], [4.31, 7.4, 35.67], [1.59, 17.51, 35.67], [1.05, 2.0, 35.73], [5.27, 4.4, 35.57], [1.57, 12.02, 35.68], [2.58, 14.48, 35.55], [5.27, 10.04, 35.33], [2.58, 20.12, 35.24], [3.12, 5.54, 35.25], [0.4, 15.64, 35.23], [3.01, 1.61, 34.63], [0.22, 11.67, 34.6], [3.2, 17.88, 34.0], [0.34, 7.74, 33.99], [5.38, 13.37, 33.99], [2.47, 3.23, 33.9], [5.37, 19.02, 33.69], [4.36, 1.25, 33.56], [2.48, 8.87, 33.66], [3.85, 11.27, 33.51], [4.39, 16.0, 33.57], [1.51, 5.88, 33.57], [4.32, 5.82, 33.44], [1.61, 15.91, 33.44], [3.2, 14.2, 33.2], [0.32, 4.08, 33.19], [1.07, 11.09, 33.16], [1.57, 0.84, 33.03], [3.02, 10.15, 32.42], [0.22, 20.18, 32.31], [4.37, 9.26, 31.71], [3.13, 6.03, 31.53], [3.86, 19.23, 31.58], [0.4, 16.13, 31.52], [4.41, 14.42, 31.29], [1.52, 4.29, 31.3], [4.29, 4.26, 31.03], [1.55, 14.32, 31.08], [1.05, 19.0, 31.28], [5.25, 1.2, 31.03], [1.58, 8.91, 31.28], [2.68, 11.42, 31.03], [5.21, 6.85, 30.5], [2.58, 16.95, 30.66], [3.09, 2.23, 30.64], [0.32, 12.61, 30.77], [2.89, 18.71, 30.19], [0.47, 8.41, 29.97], [3.36, 15.02, 29.4], [0.24, 4.44, 29.46], [5.22, 9.83, 29.37], [2.38, 0.24, 29.57], [5.38, 16.02, 29.29], [4.14, 18.5, 28.99], [2.72, 5.18, 27.87], [4.7, 7.06, 27.54], [4.4, 12.9, 29.01], [1.47, 2.64, 28.99], [4.29, 2.59, 28.8], [1.36, 12.25, 28.85], [3.21, 11.17, 29.0], [0.32, 0.72, 28.64], [1.59, 7.98, 28.72], [1.26, 18.22, 28.63], [3.64, 6.06, 26.66], [5.58, 17.26, 27.73], [4.6, 4.75, 25.83], [2.99, 2.56, 26.93], [3.77, 16.35, 27.44], [0.48, 12.64, 26.87], [0.14, 10.37, 26.57], [1.45, 0.93, 26.79], [4.12, 0.79, 26.37], [2.38, 11.84, 25.86], [0.96, 16.21, 26.75], [5.18, 18.56, 26.49], [2.59, 7.18, 25.66], [2.32, 14.16, 27.29], [2.79, 19.29, 26.42], [2.18, 9.67, 26.32], [2.92, 15.28, 26.02], [2.86, 16.92, 25.15], [4.52, 14.62, 25.49]], "relaxed_positions_A": [[2.72, 4.99, 6.51], [4.48, 2.71, 7.09], [3.01, 0.13, 6.97], [4.41, 7.66, 7.0], [4.64, 4.47, 6.8], [2.86, 1.93, 6.88], [4.55, 9.41, 6.6], [2.78, 6.93, 6.88], [0.03, 10.06, 8.19], [1.87, 7.6, 8.33], [5.57, 5.1, 8.29], [1.83, 2.55, 8.34], [2.0, 9.51, 8.33], [0.0, 7.06, 8.34], [1.73, 4.41, 8.21], [0.01, 2.03, 8.39], [2.77, 5.04, 9.87], [4.69, 2.62, 9.98], [2.84, 0.04, 9.94], [4.64, 7.6, 9.96], [4.78, 4.52, 9.93], [2.82, 2.01, 9.94], [4.58, 9.48, 9.87], [2.78, 7.12, 9.96], [0.0, 10.11, 11.52], [1.91, 7.68, 11.52], [0.04, 5.11, 11.52], [1.86, 2.54, 11.52], [2.0, 9.58, 11.52], [0.04, 7.07, 11.52], [1.76, 4.41, 11.52], [0.0, 2.08, 11.52], [2.8, 5.05, 13.12], [4.7, 2.63, 13.12], [2.83, 0.05, 13.12], [4.66, 7.6, 13.12], [4.79, 4.53, 13.12], [2.84, 2.01, 13.12], [4.55, 9.47, 13.12], [2.8, 7.13, 13.12], [0.0, 10.11, 14.72], [1.91, 7.68, 14.72], [0.04, 5.11, 14.72], [1.86, 2.54, 14.72], [2.0, 9.58, 14.72], [0.04, 7.07, 14.72], [1.76, 4.41, 14.72], [0.0, 2.08, 14.72], [2.8, 5.05, 16.32], [4.7, 2.63, 16.32], [2.83, 0.05, 16.32], [4.66, 7.6, 16.32], [4.79, 4.53, 16.32], [2.84, 2.01, 16.32], [4.55, 9.47, 16.32], [2.8, 7.13, 16.32], [0.0, 10.11, 17.92], [1.91, 7.68, 17.92], [0.04, 5.11, 17.92], [1.86, 2.54, 17.92], [2.0, 9.58, 17.92], [0.04, 7.07, 17.92], [1.76, 4.41, 17.92], [0.0, 2.08, 17.92], [2.79, 5.02, 19.57], [4.7, 2.62, 19.5], [2.84, 0.06, 19.54], [4.65, 7.59, 19.52], [4.79, 4.53, 19.54], [2.83, 2.02, 19.51], [4.56, 9.47, 19.55], [2.79, 7.1, 19.5], [5.55, 10.04, 21.21], [1.88, 7.63, 21.08], [0.03, 5.09, 21.17], [1.83, 2.52, 21.07], [1.97, 9.54, 21.11], [0.01, 7.06, 21.11], [1.77, 4.39, 21.23], [5.58, 2.05, 21.06], [2.8, 4.99, 22.9], [4.65, 2.56, 22.66], [2.86, 20.23, 22.8], [4.62, 7.54, 22.74], [4.78, 4.45, 22.76], [2.81, 1.96, 22.68], [4.48, 9.43, 22.86], [2.78, 7.06, 22.66], [5.39, 10.17, 24.52], [1.7, 7.55, 24.1], [0.06, 5.07, 24.36], [1.6, 2.62, 23.93], [1.77, 9.45, 24.22], [0.02, 6.91, 24.18], [1.77, 4.3, 24.58], [0.01, 1.88, 24.07], [2.72, 15.1, 6.51], [4.48, 12.82, 7.09], [3.01, 10.24, 6.97], [4.41, 17.77, 7.0], [4.64, 14.58, 6.8], [2.86, 12.04, 6.88], [4.55, 19.52, 6.6], [2.78, 17.04, 6.88], [0.03, 20.17, 8.19], [1.87, 17.71, 8.33], [5.57, 15.21, 8.29], [1.83, 12.66, 8.34], [2.01, 19.63, 8.33], [0.0, 17.17, 8.34], [1.73, 14.52, 8.21], [0.01, 12.14, 8.39], [2.77, 15.15, 9.87], [4.69, 12.73, 9.98], [2.84, 10.15, 9.94], [4.64, 17.71, 9.96], [4.78, 14.63, 9.93], [2.82, 12.12, 9.94], [4.58, 19.59, 9.87], [2.78, 17.23, 9.96], [0.0, 20.22, 11.52], [1.91, 17.79, 11.52], [0.04, 15.22, 11.52], [1.86, 12.66, 11.52], [2.0, 19.69, 11.52], [0.04, 17.18, 11.52], [1.76, 14.53, 11.52], [0.0, 12.19, 11.52], [2.8, 15.17, 13.12], [4.7, 12.74, 13.12], [2.83, 10.16, 13.12], [4.66, 17.71, 13.12], [4.79, 14.64, 13.12], [2.84, 12.12, 13.12], [4.55, 19.58, 13.12], [2.8, 17.25, 13.12], [0.0, 20.22, 14.72], [1.91, 17.79, 14.72], [0.04, 15.22, 14.72], [1.86, 12.66, 14.72], [2.0, 19.69, 14.72], [0.04, 17.18, 14.72], [1.76, 14.53, 14.72], [0.0, 12.19, 14.72], [2.8, 15.17, 16.32], [4.7, 12.74, 16.32], [2.83, 10.16, 16.32], [4.66, 17.71, 16.32], [4.79, 14.64, 16.32], [2.84, 12.12, 16.32], [4.55, 19.58, 16.32], [2.8, 17.25, 16.32], [0.0, 20.22, 17.92], [1.91, 17.79, 17.92], [0.04, 15.22, 17.92], [1.86, 12.66, 17.92], [2.0, 19.69, 17.92], [0.04, 17.18, 17.92], [1.76, 14.53, 17.92], [0.0, 12.19, 17.92], [2.8, 15.15, 19.56], [4.7, 12.72, 19.51], [2.83, 10.16, 19.53], [4.66, 17.74, 19.49], [4.79, 14.62, 19.52], [2.83, 12.12, 19.53], [4.58, 19.62, 19.58], [2.82, 17.23, 19.45], [5.59, 20.2, 21.28], [1.92, 17.8, 21.0], [0.04, 15.24, 21.1], [1.84, 12.63, 21.11], [2.01, 19.7, 21.15], [0.06, 17.2, 21.02], [1.77, 14.51, 21.22], [0.01, 12.12, 21.07], [2.8, 15.19, 22.81], [4.71, 12.68, 22.66], [2.78, 10.1, 22.7], [4.7, 17.7, 22.67], [4.74, 14.55, 22.63], [2.85, 12.05, 22.7], [4.6, 19.56, 22.99], [2.88, 17.21, 22.47], [5.53, 0.07, 24.78], [1.82, 17.72, 23.93], [0.04, 15.18, 24.16], [1.86, 12.52, 24.22], [1.97, 19.54, 24.37], [0.21, 16.94, 23.92], [1.79, 14.42, 24.6], [0.08, 12.09, 24.13], [2.24, 19.26, 44.22], [0.12, 17.49, 44.69], [0.83, 18.52, 43.54], [3.26, 4.05, 42.66], [0.46, 14.39, 42.52], [5.41, 19.92, 42.91], [5.23, 5.95, 42.79], [2.47, 15.28, 42.75], [4.28, 17.39, 42.17], [4.59, 2.46, 42.52], [1.53, 12.57, 42.35], [4.52, 12.53, 42.26], [1.95, 2.46, 42.24], [3.44, 0.54, 42.33], [0.21, 10.86, 42.07], [1.44, 17.59, 42.07], [1.87, 7.27, 41.78], [3.08, 16.43, 41.45], [0.47, 6.35, 41.32], [4.13, 15.09, 40.65], [3.18, 12.63, 40.6], [3.85, 4.91, 40.73], [0.51, 2.3, 40.64], [4.41, 0.45, 40.36], [1.46, 10.64, 40.32], [4.3, 10.57, 40.36], [1.62, 0.38, 40.26], [1.12, 4.85, 40.53], [5.18, 7.45, 40.15], [1.22, 14.94, 40.46], [2.63, 17.37, 39.92], [5.24, 12.97, 39.54], [2.56, 2.9, 39.54], [3.07, 8.77, 39.76], [0.41, 18.85, 39.81], [2.97, 4.63, 39.14], [0.07, 14.75, 39.06], [3.18, 0.76, 38.56], [0.32, 10.97, 38.49], [5.3, 16.46, 38.59], [2.39, 6.32, 38.65], [5.34, 1.95, 38.19], [4.33, 4.41, 38.06], [2.45, 12.03, 38.16], [3.82, 14.43, 38.01], [4.36, 19.16, 38.08], [1.48, 9.04, 38.07], [4.29, 8.98, 37.95], [1.58, 19.07, 37.94], [3.17, 17.36, 37.71], [0.29, 7.24, 37.7], [1.04, 14.25, 37.66], [1.54, 3.99, 37.53], [2.99, 13.3, 36.93], [0.19, 3.11, 36.81], [4.34, 12.42, 36.21], [3.1, 9.19, 36.04], [3.83, 2.16, 36.08], [0.38, 19.29, 36.03], [4.38, 17.58, 35.8], [1.5, 7.45, 35.8], [4.28, 7.38, 35.67], [1.57, 17.49, 35.67], [1.02, 1.99, 35.73], [5.24, 4.39, 35.58], [1.54, 12.01, 35.69], [2.55, 14.46, 35.55], [5.25, 10.02, 35.33], [2.55, 20.11, 35.24], [3.1, 5.53, 35.25], [0.38, 15.62, 35.23], [2.98, 1.59, 34.63], [0.19, 11.66, 34.61], [3.17, 17.86, 34.0], [0.31, 7.73, 33.99], [5.36, 13.36, 34.0], [2.45, 3.22, 33.91], [5.34, 19.0, 33.69], [4.33, 1.23, 33.56], [2.45, 8.85, 33.66], [3.82, 11.25, 33.51], [4.36, 15.98, 33.58], [1.48, 5.87, 33.57], [4.29, 5.8, 33.44], [1.58, 15.89, 33.44], [3.17, 14.19, 33.21], [0.29, 4.06, 33.2], [1.04, 11.07, 33.16], [1.54, 0.82, 33.03], [2.99, 10.13, 32.42], [0.19, 20.16, 32.31], [4.34, 9.25, 31.71], [3.1, 6.01, 31.54], [3.83, 19.21, 31.58], [0.38, 16.12, 31.53], [4.38, 14.4, 31.29], [1.5, 4.27, 31.3], [4.27, 4.25, 31.05], [1.52, 14.3, 31.14], [1.02, 18.99, 31.29], [5.22, 1.19, 31.06], [1.53, 8.93, 31.31], [2.68, 11.4, 31.04], [5.17, 6.85, 30.57], [2.55, 16.94, 30.7], [3.08, 2.22, 30.62], [0.28, 12.61, 30.78], [2.88, 18.68, 30.18], [0.42, 8.39, 30.01], [3.33, 15.01, 29.37], [0.23, 4.41, 29.45], [5.18, 9.8, 29.37], [2.38, 0.21, 29.56], [5.37, 15.96, 29.3], [4.15, 18.45, 29.02], [2.64, 5.14, 27.86], [4.6, 7.06, 27.64], [4.37, 12.91, 29.03], [1.46, 2.63, 28.98], [4.3, 2.6, 28.82], [1.34, 12.26, 28.88], [3.18, 11.18, 28.99], [0.32, 0.72, 28.61], [1.55, 7.92, 28.8], [1.26, 18.17, 28.67], [3.58, 6.06, 26.69], [5.57, 17.22, 27.75], [4.6, 4.78, 25.87], [2.98, 2.56, 26.9], [3.78, 16.32, 27.45], [0.48, 12.67, 26.87], [0.14, 10.38, 26.59], [1.44, 0.93, 26.79], [4.13, 0.77, 26.41], [2.37, 11.85, 25.87], [0.95, 16.19, 26.77], [5.15, 18.53, 26.53], [2.54, 7.19, 25.7], [2.31, 14.14, 27.31], [2.79, 19.27, 26.41], [2.17, 9.69, 26.3], [2.88, 15.26, 26.0], [2.84, 16.9, 25.15], [4.49, 14.62, 25.47]], "largest_force_eV_per_A": 0.053}, "notes_on_the_results": {"warnings": ["Bi₂MoO₆'s bare levels, and so the dipole, are those of its partly filled plane, and may be far from a real surface's. So may the line-up, where the crystals hardly bond.", "The joined cell has rearranged, moving an atom of O in Bi₂MoO₆ by 1.9 Å, and another search could end elsewhere.", "Alone, the slab of Bi₂MoO₆ has rearranged, moving an atom of O by 1.3 Å. Its bare levels are that slab's, and the work is measured against it."]}, "run_times": ["structure search with the learned potential PET-MAD and D3 (336 atoms): 1,686 s on 16 vCPUs (Intel Xeon).", "r²SCAN+rVV10 potentials and edges of a bulk crystal in our DFT code, 2 runs (8 to 36 atoms): 4 to 11 s each on 16 vCPUs (AMD EPYC).", "HSE06 band edges of a bulk crystal in our DFT code (8 atoms): 8 s on 16 vCPUs (AMD EPYC).", "HSE06 band edges of a bulk crystal in our DFT code (36 atoms): 47 s on 60 vCPUs (AMD EPYC).", "r²SCAN+rVV10 relaxation of a slab in our DFT code, 2 runs (336 atoms): 899 to 1,186 s each on 60 vCPUs (AMD EPYC).", "r²SCAN+rVV10 single point of a slab in our DFT code, 2 runs (336 atoms): 223 to 400 s each on 60 vCPUs (AMD EPYC, Intel Xeon).", "r²SCAN+rVV10 relaxation of a slab in our DFT code, 3 runs (144 to 192 atoms): 234 to 558 s each on 16 vCPUs (AMD EPYC, Intel Xeon).", "r²SCAN+rVV10 single point of a slab in our DFT code, 3 runs (144 to 192 atoms): 84 to 151 s each on 16 vCPUs (AMD EPYC, Intel Xeon)."]}